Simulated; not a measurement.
{"formula": "Zr3MnIr2", "space_group": "P4/mmm", "property": "Bader charges", "method": {"name": "r²SCAN, with Bader's analysis of the density", "program": "our DFT code", "known_error": "In our tests on over 100 crystals, our DFT code's and VASP's mean charges of an element differed by 0.01 e in the median, and by about 0.3 e at most, in perchlorates, where our DFT code's match a calculation with all the electrons."}, "notes": ["Sites are numbered by element in the order of the structure's list, and are given only where an element's atoms differ by 0.05 e or more.", "A Bader charge is not an oxidation state: in a salt it's usually smaller, and in an alloy it also counts how the atoms share the space.", "Our own script averages the atoms' charges, and gives any maximum of the density on a bond between two like atoms of a non-metal or metalloid to those atoms.", "Electrons between the atoms, as in an electride, count as an atom's unless the density has a maximum there.", "The values leave out spin–orbit coupling.", "The remaining notes are on the crystal's structure and ground state.", "r²SCAN can give a metal moments that are too large, or that the real one lacks, and can choose the wrong order."], "structure": {"cell": {"a": 3.291, "c": 10.049}, "sites": [["Zr", "1a", 0, 0, 0], ["Zr", "2g", 0, 0, 0.326], ["Mn", "1d", 0.5, 0.5, 0.5], ["Ir", "2h", 0.5, 0.5, 0.1588]], "relaxed_in": "r²SCAN", "starting_structure": "a guess, made by putting other elements into a known structure and scaling its cell"}, "values": {"mean_charges_e": {"Zr": 1.47, "Mn": -0.78, "Ir": -1.81}, "charges_of_unlike_sites_e": {"Zr1": 1.75, "Zr2": 1.32}, "mean_basin_volumes_Å3": {"Zr": 14.1, "Mn": 19.4, "Ir": 23.5}}, "ground_state": {"method": "r²SCAN", "program": "our DFT code", "energy_above_hull_meV_per_atom": 119, "magnetic_order": "antiferromagnetic"}, "run_times": {"this_property": ["Our DFT code, r²SCAN single point with Bader charges (12 atoms, 484 k-points, spin-polarised): 26 s on 16 vCPUs (AMD EPYC)."]}}